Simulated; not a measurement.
{"material": "P6₃/mmc Ru(0001) on Fm-3m CaS(100)", "family": "metals on semiconductors and insulators", "design": {"substrate": "CaS", "film": "Ru", "fit": 1}, "method": "One abrupt interface between two stoichiometric slabs in vacuum, at 0 K, with the film strained to the substrate. Indices are on the axes of each space group's standard setting. Each crystal was relaxed beforehand in r²SCAN+rVV10 in VASP. The learned potential PET-MAD ranked its faces and endings, and with D3 chose the arrangement, and but for magnetic metals and some other magnets set the film's thinning and inner displacements and each slab's far face, which DFT holds as they are. r²SCAN+rVV10 in our DFT code (PAW, 480 eV, dipole correction) relaxed up to 6 Å on each side of the interface, and the same atoms of each slab alone, for up to three pairs of endings. The values are those of the pair with the highest work of separation less the cost of its two cuts, which is the potential's less what the bare slabs gain in DFT. Band edges are those of the unstrained bulk crystals in HSE06, plus any spin–orbit shift from r²SCAN in VASP, lined up by the atoms' potentials in each slab's middle, and followed to the interface along any field there.", "check_against_measurements": {"summary": "The barriers were compared with published measurements on 249 pairs, whatever face was measured and with a pair's two barriers related by its measured gap, and were 0.45 eV off for electrons and 0.53 for holes (root mean square), with the largest misses on wide gaps. Their differences between two substrates under one metal beat predicting none, though for electrons only narrowly without the gaps of over 5 eV, but those between two metals on one substrate didn't: they were 0.44 eV off against 0.38, though 70% of those measured at 0.2 eV or more had the right sign. The works were compared with those of 62 pairs, mostly from liquid drops on ceramics or glass and then raised by 28% (the median by which the solid metals' calculated surface energies exceed their liquids' measured surface tensions), and were 0.76 J/m² too high on average, most of all on nitrides, SiC and diamond, and their differences were worse than predicting none (1.04 against 0.54 J/m²). The dipole is unchecked. Where two metals' barriers were calculated to differ by 0.65 eV or more, the measured difference was typically a third of that, so a ranking of metals is the calculation's, and may not hold in real contacts. The 25 electron barriers that were calculated at 0.6 eV or less, with 1.5 eV or more for holes, were 0.5 eV too low on average. About a fifth of the library was added after this comparison: most of its magnets, ordered alloys and semimetals, every crystal of over 24 atoms, and those with Pr, Nd or a noble gas. Eleven electron barriers with those metals, seven of them Cr's, were then 0.77 eV off, or 0.43 without Cr on BN, which was 2.2 eV too low. Three more were stopped unfinished.", "properties": {"electron barrier": {"bar": "missed, with an error in a change of substrate of 0.63 eV, against a bar of 0.40 and 1.31 for predicting no change", "least_change_taken_as_resolved": "0.65 eV"}, "hole barrier": {"bar": "missed, with an error in a change of substrate of 0.80 eV, against a bar of 0.40 and 1.71 for predicting no change", "least_change_taken_as_resolved": "0.8 eV"}}, "failed": {"a barrier's change between two metals on one substrate": "an error of 0.44 eV, against a bar of 0.40 and 0.38 for predicting no change", "work of separation": "an error in a change of 1.04 J/m², against a bar of 0.45 and 0.54 for predicting no change"}}, "known_limit": "Against measurements of liquid metals on crystals with a gap, this method's works of separation did worse than predicting no change. They are those of ideal, clean faces, and can be many times the measured ones, above all on diamond, SiC and nitrides. Our DFT code often warns that a k-mesh, which is shifted off Γ, lacks the crystal's symmetry. For 107 bulk crystals with that warning, the HSE06 gaps were within 0.1 eV of VASP's. Its effect on the slabs is untested.", "warnings": ["Nothing tests how far the two crystals would react in time, or whether this interface could be grown. Other faces, endings or oxygen contents can give very different values."], "substrate": {"formula": "CaS", "space_group": "Fm-3m", "lattice_lengths_A": [5.684, 5.684, 5.684], "face": "(100)", "cells_in_the_ending": 1, "outer_planes_before_relaxing": "CaS, CaS at 2.8 Å", "on_the_relaxed_bare_face": "each element's outermost atom lies at a depth of 0.0 Å for S and 0.1 Å for Ca", "hse06_gap_eV": 3.4, "r2scan_rvv10_gap_without_spin_orbit_coupling_eV": 2.75, "spin_orbit_coupling_included": false, "bare_ionisation_energy_eV": 5.33, "bare_electron_affinity_eV": 1.94}, "film": {"formula": "Ru", "space_group": "P6_3/mmc", "lattice_lengths_A": [2.699, 2.699, 4.267], "face": "(0001)", "cells_in_the_ending": 1, "outer_planes_before_relaxing": "Ru, Ru at 2.1 Å", "note": "The lattice lengths are the unstrained crystal's, and the bare levels the strained film's.", "bare_work_function_eV": 5.07}, "fit": "15 cells of Ru(0001) on 6 of CaS(100), with [11-20] along [011], in 96.9 Å² and 174 atoms; the film is strained by +3.2% and −0.7% in the plane and −0.4% along its normal", "values": {"electron_barrier_eV": 0.5, "hole_barrier_eV": 2.89, "work_of_separation_J_per_m2": 1.36, "shortest_distance_across_A": 2.54, "interface_dipole_eV": 2.63}, "standard_errors": {}, "definitions": {"electron_barrier_eV": "The substrate's conduction edge less the Fermi level.", "hole_barrier_eV": "The Fermi level less the substrate's valence edge.", "work_of_separation_J_per_m2": "The energy to part the interface into two relaxed slabs, with the film still strained.", "shortest_distance_across_A": "The shortest distance between an atom of the substrate and one of the film.", "interface_dipole_eV": "How far joining raises the film's levels against the substrate's, from where a common vacuum level puts them."}, "search": ["the learned potential PET-MAD, with D3's dispersion, relaxed 32 placings, and has a work of separation of 1.53 J/m² for this one", "CaS ends, before relaxing and in one cell of its face, in CaS, CaS at 2.8 Å", "Ru ends, before relaxing and in one cell of its face, in Ru, Ru at 2.1 Å"], "other_endings": [], "bonding": "shortest distance across 2.54 Å (Ru–S, the film's atom first); contacts within 1.17 times their covalent radii and 0.7 Å of both atoms' shortest: Ru–S 11.3 per nm² at 2.54–2.67 Å, Ru–Ca 12.4 per nm² at 2.81–3.34 Å", "structure": {"cell_A": [[-8.039, 0.0, 0.0], [-4.019, -12.058, 0.0], [0.0, 0.0, 43.2]], "symbols": "Ca S Ca S Ca S Ca S Ca S Ca S Ca S Ca S Ca S Ca S Ca S Ca S Ca S Ca S Ca S Ca S Ca S Ca S Ca S Ca S Ca S Ca S Ca S Ca S Ca S Ca S Ca S Ca S Ca S Ca S Ca S Ca S Ca S Ca S Ca S Ca S Ca S Ca S Ca S Ca S Ca S Ca S Ru Ru Ru Ru Ru Ru Ru Ru Ru Ru Ru Ru Ru Ru Ru Ru Ru Ru Ru Ru Ru Ru Ru Ru Ru Ru Ru Ru Ru Ru Ru Ru Ru Ru Ru Ru Ru Ru Ru Ru Ru Ru Ru Ru Ru Ru Ru Ru Ru Ru Ru Ru Ru Ru Ru Ru Ru Ru Ru Ru Ru Ru Ru Ru Ru Ru Ru Ru Ru Ru Ru Ru Ru Ru Ru Ru Ru Ru Ru Ru Ru Ru Ru Ru Ru Ru Ru Ru Ru Ru", "substrate_atoms": 84, "positions_from_the_learned_potential_A": [[-8.04, -8.04, 6.65], [-6.03, -6.03, 6.57], [-6.03, -6.03, 9.41], [-8.04, -8.04, 9.44], [-8.04, -8.04, 12.26], [-6.03, -6.03, 12.26], [-6.03, -6.03, 15.11], [-8.04, -8.04, 15.11], [-8.04, -8.04, 17.95], [-6.03, -6.03, 17.95], [-6.03, -6.03, 20.76], [-8.07, -8.05, 20.78], [-8.0, -8.01, 23.57], [-6.03, -6.03, 23.5], [-8.04, -4.02, 6.65], [-6.03, -2.01, 6.57], [-6.03, -2.01, 9.41], [-8.04, -4.02, 9.44], [-8.04, -4.02, 12.26], [-6.03, -2.01, 12.26], [-6.03, -2.01, 15.11], [-8.04, -4.02, 15.11], [-8.04, -4.02, 17.95], [-6.03, -2.01, 17.95], [-6.03, -2.01, 20.8], [-8.07, -4.0, 20.78], [-8.0, -4.06, 23.57], [-6.02, -1.97, 23.63], [-4.02, -8.04, 6.65], [-10.05, -6.03, 6.57], [-10.05, -6.03, 9.41], [-4.02, -8.04, 9.44], [-4.02, -8.04, 12.26], [-10.05, -6.03, 12.26], [-10.05, -6.03, 15.11], [-4.02, -8.04, 15.11], [-4.02, -8.04, 17.95], [-10.05, -6.03, 17.95], [-10.05, -6.03, 20.8], [-3.99, -8.05, 20.78], [-4.05, -8.0, 23.57], [-10.04, -6.02, 23.86], [-4.02, -4.02, 6.65], [-2.01, -2.01, 6.57], [-2.01, -2.01, 9.41], [-4.02, -4.02, 9.44], [-4.02, -4.02, 12.26], [-2.01, -2.01, 12.26], [-2.01, -2.01, 15.11], [-4.02, -4.02, 15.11], [-4.02, -4.02, 17.95], [-2.01, -2.01, 17.95], [-2.01, -2.0, 20.74], [-3.98, -4.0, 20.78], [-4.05, -4.06, 23.57], [-2.0, -2.02, 24.14], [-4.02, -0.0, 6.65], [-6.03, -10.05, 6.57], [-6.03, -10.05, 9.41], [-4.02, -0.0, 9.44], [-8.04, -12.06, 12.26], [-6.03, -10.05, 12.26], [-6.03, -10.05, 15.11], [-8.04, -12.06, 15.11], [-4.02, -0.0, 17.95], [-6.03, -10.05, 17.95], [-6.03, -10.05, 20.8], [-4.02, -0.0, 20.78], [-8.03, -12.06, 23.56], [-6.02, -10.1, 23.62], [-8.04, -0.0, 6.65], [-10.05, -10.05, 6.57], [-10.05, -10.05, 9.41], [-8.04, -0.0, 9.44], [-4.02, -12.06, 12.26], [-10.05, -10.05, 12.26], [-10.05, -10.05, 15.11], [-4.02, -12.06, 15.11], [-8.04, -0.0, 17.95], [-10.05, -10.05, 17.95], [-10.05, -10.06, 20.76], [-0.0, -0.0, 20.78], [-12.06, -12.06, 23.56], [-10.04, -10.04, 24.07], [-4.68, -2.08, 36.63], [-3.34, -1.25, 34.59], [-4.68, -2.06, 32.45], [-3.34, -1.23, 30.35], [-4.7, -2.0, 28.23], [-3.33, -1.29, 26.16], [-6.02, -4.49, 36.63], [-4.68, -3.66, 34.59], [-6.02, -4.48, 32.45], [-4.68, -3.66, 30.34], [-6.02, -4.54, 28.24], [-4.7, -3.62, 26.27], [-7.36, -6.9, 36.63], [-6.02, -6.07, 34.59], [-7.36, -6.89, 32.45], [-6.02, -6.07, 30.36], [-7.35, -6.83, 28.17], [-6.02, -6.04, 26.02], [-8.7, -9.31, 36.63], [-7.36, -8.48, 34.59], [-8.7, -9.3, 32.45], [-7.36, -8.46, 30.35], [-8.71, -9.3, 28.26], [-7.33, -8.48, 26.28], [-10.04, -11.72, 36.63], [-8.7, -10.9, 34.59], [-10.04, -11.71, 32.45], [-8.7, -10.91, 30.34], [-10.04, -11.73, 28.16], [-8.72, -10.82, 26.16], [-2.0, -2.08, 36.63], [-0.66, -1.25, 34.59], [-2.0, -2.06, 32.45], [-0.66, -1.23, 30.35], [-2.0, -2.05, 28.23], [-0.67, -1.29, 26.16], [-3.34, -4.49, 36.63], [-2.0, -3.66, 34.59], [-3.34, -4.48, 32.45], [-2.0, -3.66, 30.34], [-3.33, -4.51, 28.21], [-2.0, -3.6, 26.17], [-4.68, -6.9, 36.63], [-3.34, -6.07, 34.59], [-4.68, -6.89, 32.45], [-3.34, -6.07, 30.35], [-4.69, -6.83, 28.17], [-3.31, -6.06, 26.1], [-6.02, -9.31, 36.63], [-4.68, -8.48, 34.59], [-6.02, -9.3, 32.45], [-4.68, -8.46, 30.35], [-6.02, -9.35, 28.28], [-4.71, -8.48, 26.28], [-7.36, -11.72, 36.63], [-6.02, -10.9, 34.59], [-7.36, -11.71, 32.45], [-6.02, -10.91, 30.35], [-7.35, -11.7, 28.15], [-6.02, -10.79, 26.07], [-7.36, -2.08, 36.63], [-6.02, -1.25, 34.59], [-7.36, -2.06, 32.45], [-6.02, -1.22, 30.36], [-7.34, -2.0, 28.23], [-6.02, -1.3, 26.08], [-8.7, -4.49, 36.63], [-7.36, -3.66, 34.59], [-8.7, -4.48, 32.45], [-7.36, -3.65, 30.34], [-8.71, -4.5, 28.21], [-7.34, -3.63, 26.27], [-10.04, -6.9, 36.63], [-8.7, -6.07, 34.59], [-10.04, -6.89, 32.45], [-8.7, -6.07, 30.35], [-10.04, -6.87, 28.18], [-8.73, -6.06, 26.1], [-3.34, -9.31, 36.63], [-10.04, -8.48, 34.59], [-3.34, -9.3, 32.45], [-10.04, -8.46, 30.35], [-3.33, -9.3, 28.26], [-10.04, -8.49, 26.19], [-4.68, -11.72, 36.63], [-11.38, -10.9, 34.59], [-4.68, -11.71, 32.45], [-11.38, -10.91, 30.34], [-4.69, -11.7, 28.15], [-11.36, -10.81, 26.16]], "relaxed_positions_A": [[-8.04, -8.04, 6.65], [-6.03, -6.03, 6.57], [-6.03, -6.03, 9.41], [-8.04, -8.04, 9.44], [-8.04, -8.04, 12.26], [-6.03, -6.03, 12.26], [-6.03, -6.03, 15.11], [-8.04, -8.04, 15.11], [-8.04, -8.04, 17.95], [-6.03, -6.03, 17.95], [-6.03, -6.04, 20.78], [-8.06, -8.06, 20.77], [-7.99, -8.03, 23.58], [-6.03, -6.04, 23.51], [-8.04, -4.02, 6.65], [-6.03, -2.01, 6.57], [-6.03, -2.01, 9.41], [-8.04, -4.02, 9.44], [-8.04, -4.02, 12.26], [-6.03, -2.01, 12.26], [-6.03, -2.01, 15.11], [-8.04, -4.02, 15.11], [-8.04, -4.02, 17.95], [-6.03, -2.01, 17.95], [-6.03, -2.01, 20.8], [-8.06, -4.01, 20.77], [-7.99, -4.05, 23.57], [-6.03, -1.95, 23.6], [-4.02, -8.04, 6.65], [-10.05, -6.03, 6.57], [-10.05, -6.03, 9.41], [-4.02, -8.04, 9.44], [-4.02, -8.04, 12.26], [-10.05, -6.03, 12.26], [-10.05, -6.03, 15.11], [-4.02, -8.04, 15.11], [-4.02, -8.04, 17.95], [-10.05, -6.03, 17.95], [-10.05, -6.03, 20.82], [-3.99, -8.06, 20.77], [-4.06, -8.03, 23.57], [-10.05, -6.03, 23.82], [-4.02, -4.02, 6.65], [-2.01, -2.01, 6.57], [-2.01, -2.01, 9.41], [-4.02, -4.02, 9.44], [-4.02, -4.02, 12.26], [-2.01, -2.01, 12.26], [-2.01, -2.01, 15.11], [-4.02, -4.02, 15.11], [-4.02, -4.02, 17.95], [-2.01, -2.01, 17.95], [-2.01, -2.01, 20.77], [-3.99, -4.01, 20.77], [-4.06, -4.05, 23.57], [-2.01, -2.04, 24.08], [-4.02, -0.0, 6.65], [-6.03, -10.05, 6.57], [-6.03, -10.05, 9.41], [-4.02, -0.0, 9.44], [-8.04, -12.06, 12.26], [-6.03, -10.05, 12.26], [-6.03, -10.05, 15.11], [-8.04, -12.06, 15.11], [-4.02, 0.0, 17.95], [-6.03, -10.05, 17.95], [-6.03, -10.06, 20.8], [-4.02, -0.01, 20.77], [-8.04, -12.07, 23.57], [-6.03, -10.14, 23.58], [-8.04, -0.0, 6.65], [-10.05, -10.05, 6.57], [-10.05, -10.05, 9.41], [-8.04, -0.0, 9.44], [-4.02, -12.06, 12.26], [-10.05, -10.05, 12.26], [-10.05, -10.05, 15.11], [-4.02, -12.06, 15.11], [-8.04, 0.0, 17.95], [-10.05, -10.05, 17.95], [-10.05, -10.06, 20.77], [0.0, -0.01, 20.77], [-12.05, -12.07, 23.57], [-10.05, -10.03, 24.05], [-4.68, -2.07, 36.65], [-3.34, -1.24, 34.6], [-4.68, -2.05, 32.47], [-3.34, -1.21, 30.32], [-4.68, -2.03, 28.23], [-3.33, -1.29, 26.17], [-6.02, -4.48, 36.65], [-4.68, -3.65, 34.6], [-6.02, -4.47, 32.47], [-4.68, -3.63, 30.35], [-6.02, -4.46, 28.26], [-4.7, -3.64, 26.27], [-7.36, -6.89, 36.65], [-6.02, -6.06, 34.6], [-7.36, -6.88, 32.47], [-6.02, -6.06, 30.33], [-7.36, -6.85, 28.19], [-6.02, -6.02, 26.05], [-8.7, -9.3, 36.65], [-7.36, -8.47, 34.6], [-8.7, -9.29, 32.47], [-7.36, -8.45, 30.33], [-8.7, -9.28, 28.25], [-7.33, -8.46, 26.27], [-10.04, -11.71, 36.65], [-8.7, -10.89, 34.6], [-10.04, -11.7, 32.47], [-8.7, -10.88, 30.33], [-10.04, -11.72, 28.17], [-8.72, -10.81, 26.18], [-2.0, -2.07, 36.65], [-0.66, -1.24, 34.6], [-2.0, -2.05, 32.47], [-0.66, -1.21, 30.32], [-2.0, -2.05, 28.23], [-0.67, -1.29, 26.17], [-3.34, -4.48, 36.65], [-2.0, -3.65, 34.6], [-3.34, -4.47, 32.47], [-2.0, -3.64, 30.33], [-3.35, -4.47, 28.22], [-2.0, -3.59, 26.18], [-4.68, -6.89, 36.65], [-3.34, -6.06, 34.6], [-4.68, -6.88, 32.47], [-3.34, -6.05, 30.33], [-4.68, -6.85, 28.18], [-3.32, -6.06, 26.13], [-6.02, -9.3, 36.65], [-4.68, -8.47, 34.6], [-6.02, -9.29, 32.47], [-4.68, -8.44, 30.34], [-6.02, -9.3, 28.27], [-4.71, -8.47, 26.27], [-7.36, -11.71, 36.65], [-6.02, -10.89, 34.6], [-7.36, -11.7, 32.47], [-6.02, -10.89, 30.34], [-7.35, -11.69, 28.16], [-6.02, -10.77, 26.08], [-7.36, -2.07, 36.65], [-6.02, -1.24, 34.6], [-7.36, -2.05, 32.47], [-6.02, -1.21, 30.32], [-7.35, -2.03, 28.23], [-6.02, -1.3, 26.09], [-8.7, -4.48, 36.65], [-7.36, -3.65, 34.6], [-8.7, -4.47, 32.47], [-7.36, -3.63, 30.34], [-8.7, -4.47, 28.22], [-7.34, -3.64, 26.27], [-10.04, -6.89, 36.65], [-8.7, -6.06, 34.6], [-10.04, -6.88, 32.47], [-8.7, -6.05, 30.33], [-10.04, -6.87, 28.19], [-8.73, -6.05, 26.14], [-3.34, -9.3, 36.65], [-10.04, -8.47, 34.6], [-3.34, -9.29, 32.47], [-10.04, -8.44, 30.33], [-3.34, -9.28, 28.26], [-10.04, -8.48, 26.19], [-4.68, -11.71, 36.65], [-11.38, -10.89, 34.6], [-4.68, -11.7, 32.47], [-11.39, -10.89, 30.32], [-4.69, -11.69, 28.16], [-11.36, -10.81, 26.18]], "largest_force_eV_per_A": 0.033}, "run_times": ["structure search with the learned potential PET-MAD and D3 (174 atoms): 155 s on 16 vCPUs (Intel Xeon).", "r²SCAN+rVV10 potentials and edges of a bulk crystal in our DFT code (2 atoms): 4 s on 16 vCPUs (AMD EPYC).", "HSE06 band edges of a bulk crystal in our DFT code (2 atoms): 10 s on 16 vCPUs (Intel Xeon).", "r²SCAN+rVV10 relaxation of a slab in our DFT code, 3 runs (84 to 174 atoms): 50 to 555 s each on 16 vCPUs (Intel Xeon).", "r²SCAN+rVV10 single point of a slab in our DFT code (174 atoms): 199 s on 60 vCPUs (AMD EPYC).", "r²SCAN+rVV10 single point of a slab in our DFT code, 2 runs (84 to 90 atoms): 86 to 200 s each on 16 vCPUs (Intel Xeon)."]}